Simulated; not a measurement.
{"material": "Fm-3m TaC(100) on F-43m SiC(110)", "family": "metals on semiconductors and insulators", "design": {"substrate": "SiC", "film": "TaC", "fit": 1}, "method": "One abrupt interface between two stoichiometric slabs in vacuum, at 0 K, with the film strained to the substrate. Indices are on the axes of each space group's standard setting. Each crystal was relaxed beforehand in r²SCAN+rVV10 in VASP. The learned potential PET-MAD ranked its faces and endings, and with D3 chose the arrangement, and but for magnetic metals and some other magnets set the film's thinning and inner displacements and each slab's far face, which DFT holds as they are. r²SCAN+rVV10 in our DFT code (PAW, 480 eV, dipole correction) relaxed up to 6 Å on each side of the interface, and the same atoms of each slab alone, for up to three pairs of endings. The values are those of the pair with the highest work of separation less the cost of its two cuts, which is the potential's less what the bare slabs gain in DFT. Band edges are those of the unstrained bulk crystals in HSE06, plus any spin–orbit shift from r²SCAN in VASP, lined up by the atoms' potentials in each slab's middle, and followed to the interface along any field there.", "check_against_measurements": {"summary": "The barriers were compared with published measurements on 249 pairs, whatever face was measured and with a pair's two barriers related by its measured gap, and were 0.45 eV off for electrons and 0.53 for holes (root mean square), with the largest misses on wide gaps. Their differences between two substrates under one metal beat predicting none, though for electrons only narrowly without the gaps of over 5 eV, but those between two metals on one substrate didn't: they were 0.44 eV off against 0.38, though 70% of those measured at 0.2 eV or more had the right sign. The works were compared with those of 62 pairs, mostly from liquid drops on ceramics or glass and then raised by 28% (the median by which the solid metals' calculated surface energies exceed their liquids' measured surface tensions), and were 0.76 J/m² too high on average, most of all on nitrides, SiC and diamond, and their differences were worse than predicting none (1.04 against 0.54 J/m²). The dipole is unchecked. Where two metals' barriers were calculated to differ by 0.65 eV or more, the measured difference was typically a third of that, so a ranking of metals is the calculation's, and may not hold in real contacts. The 25 electron barriers that were calculated at 0.6 eV or less, with 1.5 eV or more for holes, were 0.5 eV too low on average. About a fifth of the library was added after this comparison: most of its magnets, ordered alloys and semimetals, every crystal of over 24 atoms, and those with Pr, Nd or a noble gas. Eleven electron barriers with those metals, seven of them Cr's, were then 0.77 eV off, or 0.43 without Cr on BN, which was 2.2 eV too low. Three more were stopped unfinished.", "properties": {"electron barrier": {"bar": "missed, with an error in a change of substrate of 0.63 eV, against a bar of 0.40 and 1.31 for predicting no change", "least_change_taken_as_resolved": "0.65 eV"}, "hole barrier": {"bar": "missed, with an error in a change of substrate of 0.80 eV, against a bar of 0.40 and 1.71 for predicting no change", "least_change_taken_as_resolved": "0.8 eV"}}, "failed": {"a barrier's change between two metals on one substrate": "an error of 0.44 eV, against a bar of 0.40 and 0.38 for predicting no change", "work of separation": "an error in a change of 1.04 J/m², against a bar of 0.45 and 0.54 for predicting no change"}}, "warnings": ["Nothing tests how far the two crystals would react in time, or whether this interface could be grown. Other faces, endings or oxygen contents can give very different values."], "caution": "Some of these results are doubtful; see the notes after them.", "substrate": {"formula": "SiC", "space_group": "F-43m", "lattice_lengths_A": [4.35, 4.35, 4.35], "face": "(110)", "cells_in_the_ending": 1, "outer_planes_before_relaxing": "SiC, SiC at 1.5 Å", "on_the_relaxed_bare_face": "each element's outermost atom lies at a depth of 0.0 Å for C and 0.2 Å for Si", "hse06_gap_eV": 2.22, "r2scan_rvv10_gap_without_spin_orbit_coupling_eV": 1.68, "spin_orbit_coupling_included": false, "bare_ionisation_energy_eV": 6.72, "bare_electron_affinity_eV": 4.5}, "film": {"formula": "TaC", "space_group": "Fm-3m", "lattice_lengths_A": [4.455, 4.455, 4.455], "face": "(100)", "cells_in_the_ending": 1, "outer_planes_before_relaxing": "TaC, TaC at 2.2 Å", "on_the_relaxed_bare_face": "each element's outermost atom lies at a depth of 0.0 Å for C and 0.2 Å for Ta", "note": "The lattice lengths are the unstrained crystal's, and the bare levels the strained film's.", "bare_work_function_eV": 3.59}, "fit": "4 cells of TaC(100) on 3 of SiC(110), with [001] along [001], in 40.1 Å² and 120 atoms; the film is strained by +3.6% and −2.4% in the plane and +0.1% along its normal", "values": {"electron_barrier_eV": 0.48, "hole_barrier_eV": 1.74, "work_of_separation_J_per_m2": 2.11, "shortest_distance_across_A": 1.53, "interface_dipole_eV": -1.39}, "standard_errors": {}, "definitions": {"electron_barrier_eV": "The substrate's conduction edge less the Fermi level.", "hole_barrier_eV": "The Fermi level less the substrate's valence edge.", "work_of_separation_J_per_m2": "The energy to part the interface into two relaxed slabs, with the film still strained.", "shortest_distance_across_A": "The shortest distance between an atom of the substrate and one of the film.", "interface_dipole_eV": "How far joining raises the film's levels against the substrate's, from where a common vacuum level puts them."}, "search": ["the learned potential PET-MAD, with D3's dispersion, relaxed 32 placings, and has a work of separation of 2.04 J/m² for this one", "SiC ends, before relaxing and in one cell of its face, in SiC, SiC at 1.5 Å", "TaC ends, before relaxing and in one cell of its face, in TaC, TaC at 2.2 Å"], "other_endings": [], "bonding": "shortest distance across 1.53 Å (C–C, the film's atom first); contacts within 1.17 times their covalent radii and 0.7 Å of both atoms' shortest: C–C 2.5 per nm² at 1.53 Å, C–Si 5.0 per nm² at 2.15 Å, Ta–C 5.0 per nm² at 2.36 Å, Ta–Si 7.5 per nm² at 2.56–2.82 Å", "structure": {"cell_A": [[0.0, 4.35, 0.0], [-9.228, 0.0, 0.0], [0.0, 0.0, 43.2]], "symbols": "Si C Si C Si C Si C Si C Si C Si C Si C Si C Si C Si C Si C Si C Si C Si C Si C Si C Si C Si C Si C Si C Si C Si C Si C Si C Si C Si C Si C Si C Si C Si C Si C Si C Si C Si C Si C Ta C Ta C Ta C Ta C Ta C Ta C Ta C Ta C Ta C Ta C Ta C Ta C Ta C Ta C Ta C Ta C Ta C Ta C Ta C Ta C Ta C Ta C Ta C Ta C", "substrate_atoms": 72, "positions_from_the_learned_potential_A": [[-4.62, 1.95, 6.77], [-6.15, 1.13, 6.53], [-6.15, 0.0, 8.0], [-4.62, 3.29, 8.03], [-4.62, 2.17, 9.61], [-6.15, 1.08, 9.58], [-6.15, 0.0, 11.12], [-4.62, 3.27, 11.12], [-4.61, 2.18, 12.66], [-6.15, 1.09, 12.66], [-6.15, 0.0, 14.2], [-4.61, 3.26, 14.2], [-4.61, 2.18, 15.73], [-6.15, 1.09, 15.73], [-6.15, 0.0, 17.27], [-4.61, 3.26, 17.27], [-4.61, 2.18, 18.83], [-6.14, 1.09, 18.82], [-6.15, 0.01, 20.36], [-4.61, 3.27, 20.39], [-4.61, 2.23, 21.96], [-6.13, 1.13, 21.91], [-6.3, 0.04, 23.4], [-4.61, 3.44, 23.63], [-1.54, 1.95, 6.77], [-3.08, 1.13, 6.53], [-3.08, 0.0, 8.0], [-1.54, 3.29, 8.03], [-1.54, 2.17, 9.61], [-3.08, 1.08, 9.58], [-3.08, 0.0, 11.12], [-1.54, 3.27, 11.12], [-1.54, 2.18, 12.66], [-3.08, 1.09, 12.66], [-3.08, 0.0, 14.2], [-1.54, 3.26, 14.2], [-1.54, 2.18, 15.73], [-3.08, 1.09, 15.73], [-3.08, 0.0, 17.27], [-1.54, 3.26, 17.27], [-1.54, 2.17, 18.8], [-3.08, 1.09, 18.82], [-3.08, 0.01, 20.36], [-1.55, 3.26, 20.32], [-1.53, 2.15, 21.84], [-3.1, 1.13, 21.91], [-2.93, 0.04, 23.4], [-1.59, 3.19, 23.3], [-7.69, 1.95, 6.77], [-0.0, 1.13, 6.53], [-0.0, 0.0, 8.0], [-7.69, 3.29, 8.03], [-7.69, 2.17, 9.61], [-0.0, 1.08, 9.58], [-0.0, 0.0, 11.12], [-7.69, 3.27, 11.12], [-7.69, 2.18, 12.66], [0.0, 1.09, 12.66], [-9.23, 0.0, 14.2], [-7.69, 3.26, 14.2], [-7.69, 2.18, 15.73], [-9.23, 1.09, 15.73], [-9.23, 0.0, 17.27], [-7.69, 3.26, 17.27], [-7.68, 2.17, 18.79], [-9.23, 1.09, 18.79], [-0.0, 4.33, 20.3], [-7.68, 3.26, 20.32], [-7.69, 2.15, 21.84], [-9.23, 1.05, 21.83], [-9.23, 4.16, 23.26], [-7.64, 3.19, 23.3], [-6.92, 0.61, 36.45], [-4.61, 0.6, 36.67], [-6.92, 2.78, 34.32], [-6.92, 0.6, 34.4], [-6.92, 0.61, 32.15], [-0.0, 0.61, 32.15], [-6.94, 2.78, 29.91], [-6.92, 0.6, 29.92], [-6.88, 0.6, 27.69], [-6.91, 2.78, 27.69], [-7.1, 2.74, 25.53], [-6.87, 0.6, 25.26], [-2.3, 0.61, 36.45], [-9.23, 0.6, 36.67], [-2.31, 2.78, 34.32], [-2.31, 0.6, 34.4], [-2.31, 0.61, 32.15], [-4.62, 0.61, 32.15], [-2.29, 2.78, 29.91], [-2.32, 0.61, 29.92], [-2.36, 0.6, 27.69], [-2.32, 2.78, 27.7], [-2.13, 2.74, 25.53], [-2.36, 0.6, 25.27], [-9.23, 2.78, 36.45], [-6.92, 2.78, 36.67], [-9.23, 0.6, 34.32], [-0.0, 2.78, 34.4], [-0.0, 2.78, 32.15], [-2.31, 2.78, 32.15], [-9.23, 0.6, 29.96], [-0.0, 2.77, 29.99], [-0.01, 2.77, 27.83], [-0.0, 0.59, 27.8], [-0.0, 0.63, 25.72], [-9.23, 2.77, 25.61], [-4.61, 2.78, 36.45], [-2.3, 2.78, 36.67], [-4.61, 0.6, 34.32], [-4.62, 2.78, 34.4], [-4.62, 2.78, 32.15], [-6.92, 2.78, 32.15], [-4.62, 0.61, 29.9], [-4.62, 2.78, 29.9], [-4.61, 2.8, 27.68], [-4.62, 0.62, 27.67], [-4.62, 0.63, 25.58], [-4.61, 2.73, 25.05]], "relaxed_positions_A": [[-4.62, 1.95, 6.77], [-6.15, 1.13, 6.53], [-6.15, 0.0, 8.0], [-4.62, 3.29, 8.03], [-4.62, 2.17, 9.61], [-6.15, 1.08, 9.58], [-6.15, 0.0, 11.12], [-4.62, 3.27, 11.12], [-4.61, 2.18, 12.66], [-6.15, 1.09, 12.66], [-6.15, 0.0, 14.2], [-4.61, 3.26, 14.2], [-4.61, 2.18, 15.73], [-6.15, 1.09, 15.73], [-6.15, 0.0, 17.27], [-4.61, 3.26, 17.27], [-4.61, 2.18, 18.83], [-6.15, 1.09, 18.82], [-6.15, 0.0, 20.36], [-4.61, 3.28, 20.38], [-4.61, 2.23, 21.94], [-6.13, 1.13, 21.91], [-6.29, 0.02, 23.39], [-4.61, 3.43, 23.6], [-1.54, 1.95, 6.77], [-3.08, 1.13, 6.53], [-3.08, 0.0, 8.0], [-1.54, 3.29, 8.03], [-1.54, 2.17, 9.61], [-3.08, 1.08, 9.58], [-3.08, 0.0, 11.12], [-1.54, 3.27, 11.12], [-1.54, 2.18, 12.66], [-3.08, 1.09, 12.66], [-3.08, 0.0, 14.2], [-1.54, 3.26, 14.2], [-1.54, 2.18, 15.73], [-3.08, 1.09, 15.73], [-3.08, 0.0, 17.27], [-1.54, 3.26, 17.27], [-1.54, 2.18, 18.81], [-3.08, 1.09, 18.82], [-3.08, 0.0, 20.36], [-1.54, 3.26, 20.33], [-1.53, 2.15, 21.86], [-3.1, 1.13, 21.91], [-2.94, 0.02, 23.4], [-1.59, 3.19, 23.33], [-7.69, 1.95, 6.77], [-0.0, 1.13, 6.53], [-0.0, 0.0, 8.0], [-7.69, 3.29, 8.03], [-7.69, 2.17, 9.61], [-0.0, 1.08, 9.58], [-0.0, 0.0, 11.12], [-7.69, 3.27, 11.12], [-7.69, 2.18, 12.66], [0.0, 1.09, 12.66], [-9.23, 0.0, 14.2], [-7.69, 3.26, 14.2], [-7.69, 2.18, 15.73], [-9.23, 1.09, 15.73], [-9.23, 0.0, 17.27], [-7.69, 3.26, 17.27], [-7.69, 2.18, 18.81], [-9.23, 1.09, 18.8], [-0.0, 4.34, 20.32], [-7.68, 3.26, 20.33], [-7.7, 2.15, 21.86], [-9.23, 1.06, 21.84], [-9.23, 4.2, 23.31], [-7.64, 3.19, 23.33], [-6.92, 0.53, 36.54], [-4.61, 0.52, 36.77], [-6.92, 2.7, 34.42], [-6.92, 0.52, 34.49], [-6.92, 0.52, 32.24], [-0.0, 0.52, 32.24], [-6.94, 2.71, 29.97], [-6.92, 0.53, 30.02], [-6.82, 0.53, 27.75], [-6.92, 2.7, 27.77], [-7.12, 2.67, 25.57], [-6.9, 0.52, 25.4], [-2.31, 0.53, 36.54], [-9.23, 0.52, 36.77], [-2.31, 2.7, 34.42], [-2.31, 0.52, 34.49], [-2.31, 0.52, 32.24], [-4.62, 0.52, 32.24], [-2.29, 2.71, 29.97], [-2.31, 0.53, 30.01], [-2.41, 0.53, 27.75], [-2.31, 2.7, 27.77], [-2.11, 2.67, 25.57], [-2.33, 0.52, 25.39], [-9.23, 2.7, 36.54], [-6.92, 2.7, 36.77], [-9.23, 0.52, 34.42], [-0.0, 2.7, 34.49], [-0.0, 2.7, 32.24], [-2.31, 2.7, 32.24], [-9.23, 0.52, 30.02], [-0.0, 2.7, 30.07], [-0.0, 2.71, 27.87], [-0.0, 0.52, 27.87], [0.0, 0.56, 25.77], [-9.23, 2.7, 25.64], [-4.61, 2.7, 36.54], [-2.31, 2.7, 36.77], [-4.62, 0.52, 34.42], [-4.62, 2.7, 34.49], [-4.62, 2.7, 32.24], [-6.92, 2.7, 32.24], [-4.62, 0.53, 29.97], [-4.62, 2.7, 30.0], [-4.61, 2.69, 27.86], [-4.62, 0.51, 27.73], [-4.62, 0.56, 25.59], [-4.62, 2.67, 24.92]], "largest_force_eV_per_A": 0.072}, "notes_on_the_results": {"known_limit": "Against measurements of liquid metals on crystals with a gap, this method's works of separation did worse than predicting no change. They are those of ideal, clean faces, and can be many times the measured ones, above all on diamond, SiC and nitrides. Our DFT code often warns that a k-mesh, which is shifted off Γ, lacks the crystal's symmetry. For 107 bulk crystals with that warning, the HSE06 gaps were within 0.1 eV of VASP's. Its effect on the slabs is untested. ", "warnings": ["Alone, the slab of SiC has states deep in its gap, as a face that isn't fully reconstructed does. Its bare levels, the dipole and the work may therefore be far from a real surface's, and so may the line-up where the crystals hardly bond."]}, "run_times": ["structure search with the learned potential PET-MAD and D3 (120 atoms): 231 s on 16 vCPUs (Intel Xeon).", "r²SCAN+rVV10 potentials and edges of a bulk crystal in our DFT code (2 atoms): 6 s on 16 vCPUs (Intel Xeon).", "HSE06 band edges of a bulk crystal in our DFT code (2 atoms): 8 s on 16 vCPUs (Intel Xeon).", "r²SCAN+rVV10 relaxation of a slab in our DFT code, 3 runs (48 to 120 atoms): 34 to 210 s each on 16 vCPUs (AMD EPYC).", "r²SCAN+rVV10 single point of a slab in our DFT code, 3 runs (48 to 120 atoms): 32 to 121 s each on 16 vCPUs (AMD EPYC)."]}